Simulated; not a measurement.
{"formula": "La3CuO2Se3", "space_group": "Pnma", "property": "orbital make-up of the electronic states", "method": {"name": "r²SCAN, with Löwdin's projections of the states", "program": "our DFT code", "known_error": "In our tests on 61 crystals, our DFT code and VASP agreed within 0.05 eV on a centre and 1 point on a share nine times in ten, but another choice of orbitals often changes a share by 10 to 60% of itself, and typically moves a centre by 0.1 eV, or by 0.3 for an early metal's d and 0.7 for a metal's p."}, "notes": ["Our DFT code projects the states on free atoms' orbitals, made orthogonal by Löwdin's method, and our own script averages over energy, so counts and shares are approximate.", "A shell's centre is the mean energy of the middle 80% of its filled states, over all its element's atoms, and its marks are the means around their 10% and 90% points. Its count includes its share of the bonds, so a formally empty shell has one too.", "What a shell has below the lowest energy that is counted, as in the 2s bands of N, O and F, is left out, so its count can be short.", "Energies are from the valence-band top, and states are counted down to −12 eV. A shell may have gaps between its marks, so its centre is a mean and needn't be a level. Weight in a distant band can pull a mark far out, and the centre too.", "The shares of the highest filled and the lowest empty state are means over any states that are degenerate with them. Those within 0.3 eV can differ, since a flatter band nearby can outweigh that state.", "The rest of the states lies in shells that aren't named, such as most elements' outer s, or in no orbital, as between the atoms. Most metals' empty p shells aren't projected on, so their neighbours' counts and shares take in part of that weight.", "The d shell of La is wide enough to take in part of the neighbours' states, so its weight in the filled states can be too high.", "The f shell of La is empty in the free atom, so its count is mixed in from other states, and its weight in the filled states depends much on the projection.", "r²SCAN puts the empty f levels of La too low, so their share of the lowest empty states can be too high.", "These states are calculated without spin–orbit coupling, which would split Se 4p.", "The remaining notes are on the crystal's structure and ground state.", "r²SCAN puts Cu's and Ag's filled d levels too high, so such a compound's gap is typically 0.6 to 1.1 eV too narrow, and can close."], "values": {"filled_shells": {"La 5d": {"electrons_per_atom": 1.3, "centre_eV": -3.51, "lower_mark_eV": -4.7, "upper_mark_eV": -1.3}, "La 4f": {"electrons_per_atom": 0.2, "centre_eV": -2.69, "lower_mark_eV": -4.2, "upper_mark_eV": -0.8}, "Cu 3d": {"electrons_per_atom": 9.7, "centre_eV": -2.02, "lower_mark_eV": -3.5, "upper_mark_eV": -0.8}, "O 2p": {"electrons_per_atom": 4.7, "centre_eV": -3.72, "lower_mark_eV": -4.4, "upper_mark_eV": -2.6}, "Se 4p": {"electrons_per_atom": 4.7, "centre_eV": -2.87, "lower_mark_eV": -4.6, "upper_mark_eV": -0.9}}, "shares_within_0.3_eV_of_the_valence_band_top_percent": {"Se 4p": 59, "Cu 3d": 29, "La 5d": 4, "La 4f": 3, "O 2p": 3, "the rest": 3}, "shares_within_0.3_eV_of_the_conduction_band_bottom_percent": {"La 5d": 67, "La 4f": 11, "Se 4p": 10, "Cu 3d": 4, "O 2p": 2, "the rest": 6}, "shares_of_the_highest_filled_state_percent": {"Se 4p": 63, "Cu 3d": 26, "O 2p": 4, "La 5d": 3, "La 4f": 2, "the rest": 2}, "shares_of_the_lowest_empty_state_percent": {"La 5d": 66, "Se 4p": 11, "La 4f": 7, "Cu 3d": 6, "O 2p": 1, "the rest": 9}}, "structure": {"cell": {"a": 14.538, "b": 4.044, "c": 12.858}, "sites": [["La", "4c", 0.0755, 0.25, 0.0944], ["La", "4c", 0.2962, 0.25, 0.3928], ["La", "4c", 0.3599, 0.25, 0.094], ["Cu", "4c", 0.4123, 0.25, 0.8255], ["O", "4c", 0.2239, 0.25, 0.9914], ["O", "4c", 0.4282, 0.25, 0.4942], ["Se", "4c", 0.0564, 0.25, 0.7671], ["Se", "4c", 0.0872, 0.25, 0.431], ["Se", "4c", 0.2806, 0.25, 0.707]], "relaxed_in": "r²SCAN", "starting_structure": "a guess, made by putting other elements into another crystal's structure, and relaxing or resizing it with learned potentials"}, "ground_state": {"method": "r²SCAN", "program": "our DFT code", "energy_above_hull_meV_per_atom": 0, "magnetic_order": "none"}, "run_times": {"this_property": ["Our DFT code, r²SCAN single point with density of states (36 atoms, 54 k-points, 280-point k-mesh for the density of states): 2.8 min on 16 vCPUs (AMD EPYC)."]}}